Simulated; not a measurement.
{"formula": "Sc4Pd15Sn", "space_group": "P4/mmm", "property": "Bader charges", "method": {"name": "r²SCAN, with Bader's analysis of the density", "program": "our DFT code", "known_error": "In our tests on over 100 crystals, our DFT code's and VASP's mean charges of an element differed by 0.01 e in the median, and by about 0.3 e at most, in perchlorates, where our DFT code's match a calculation with all the electrons."}, "notes": ["Sites are numbered by element in the order of the structure's list, and are given only where an element's atoms differ by 0.05 e or more.", "A Bader charge is not an oxidation state: in a salt it's usually smaller, and in an alloy it also counts how the atoms share the space.", "Our own script averages the atoms' charges, and gives any maximum of the density on a bond between two like atoms of a non-metal or metalloid to those atoms.", "Electrons between the atoms, as in an electride, count as an atom's unless the density has a maximum there.", "The values leave out spin–orbit coupling."], "structure": {"cell": {"a": 3.984, "c": 19.859}, "sites": [["Sc", "2g", 0, 0, 0.2012], ["Sc", "2g", 0, 0, 0.4005], ["Pd", "1c", 0.5, 0.5, 0], ["Pd", "2e", 0, 0.5, 0.5], ["Pd", "2h", 0.5, 0.5, 0.2002], ["Pd", "2h", 0.5, 0.5, 0.4], ["Pd", "4i", 0, 0.5, 0.1007], ["Pd", "4i", 0, 0.5, 0.3005], ["Sn", "1a", 0, 0, 0]], "relaxed_in": "r²SCAN", "starting_structure": "a guess, made by putting other elements into another crystal's structure, and relaxing or resizing it with learned potentials"}, "values": {"mean_charges_e": {"Sc": 1.66, "Pd": -0.5, "Sn": 0.88}, "charges_of_unlike_sites_e": {"Pd1": -0.31, "Pd2": -0.56, "Pd3": -0.54, "Pd4": -0.55, "Pd5": -0.43, "Pd6": -0.56}, "mean_basin_volumes_Å3": {"Sc": 9.9, "Pd": 17.3, "Sn": 15.4}}, "ground_state": {"method": "r²SCAN", "program": "our DFT code", "energy_above_hull_meV_per_atom": 0, "magnetic_order": "none"}, "run_times": {"this_property": ["Our DFT code, r²SCAN single point with Bader charges (20 atoms, 676 k-points): 24 s on 16 vCPUs (AMD EPYC)."]}}